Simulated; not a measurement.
{"formula": "Y5IrGe2", "space_group": "Pnma", "property": "Bader charges", "method": {"name": "r²SCAN, with Bader's analysis of the density", "program": "our DFT code", "known_error": "In our tests on over 100 crystals, our DFT code's and VASP's mean charges of an element differed by 0.01 e in the median, and by about 0.3 e at most, in perchlorates, where our DFT code's match a calculation with all the electrons."}, "notes": ["Sites are numbered by element in the order of the structure's list, and are given only where an element's atoms differ by 0.05 e or more.", "A Bader charge is not an oxidation state: in a salt it's usually smaller, and in an alloy it also counts how the atoms share the space.", "Our own script averages the atoms' charges, and gives any maximum of the density on a bond between two like atoms of a non-metal or metalloid to those atoms.", "Electrons between the atoms, as in an electride, count as an atom's unless the density has a maximum there.", "The values leave out spin–orbit coupling."], "structure": {"cell": {"a": 12.051, "b": 8.683, "c": 7.641}, "sites": [["Y", "4c", -0.0006, 0.25, 0.0359], ["Y", "4c", 0.2176, 0.25, 0.3272], ["Y", "4c", 0.2975, 0.25, 0.8482], ["Y", "8d", 0.076, 0.0302, 0.6793], ["Ir", "4c", 0.4908, 0.25, 0.0611], ["Ge", "8d", 0.1702, 0.5046, 0.055]], "relaxed_in": "r²SCAN", "starting_structure": "a guess, made by putting other elements into another crystal's structure, and relaxing or resizing it with learned potentials"}, "values": {"mean_charges_e": {"Y": 1.5, "Ir": -2.98, "Ge": -2.25}, "charges_of_unlike_sites_e": {"Y1": 1.43, "Y2": 1.63, "Y3": 1.59, "Y4": 1.42}, "mean_basin_volumes_Å3": {"Y": 17.8, "Ir": 38.6, "Ge": 36.3}}, "ground_state": {"method": "r²SCAN", "program": "our DFT code", "energy_above_hull_meV_per_atom": 10, "magnetic_order": "none"}, "run_times": {"this_property": ["Our DFT code, r²SCAN single point with Bader charges (32 atoms, 120 k-points): 25 s on 16 vCPUs (AMD EPYC)."]}}